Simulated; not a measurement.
{"property": "segregation of a dopant, solute or vacancy to a planar fault", "host": "NiAl", "host_structure": "B2", "fault": "antiphase boundary on (1 1 2), with a shift of 1/2[1 1 -1]", "guest": "Pd on a site of Al", "series": ["Guests on sites of Al at the antiphase boundary on (1 1 2), with a shift of 1/2[1 1 -1] in B2 NiAl"], "definition": "A segregation energy is that of the cell with the guest at a site, less that with it at the reference, 12.3 Å from the fault's middle. A negative one means that the fault binds the guest.", "method": "r²SCAN, with plane waves and PAW, in a fixed periodic cell of 168 sites, in which the faults lie 25 Å apart and the guest 8.1 Å from its images. The learned potential PET-MAD, which knows no charge, relaxed 15 starts, with the guest or its neighbours pushed off each site. r²SCAN relaxed every atom, from each ideal site, keeping each start's symmetry. The plane waves faded out smoothly about a cutoff of 480 eV, with Gaussian smearing of 0.2 eV, and energies are taken to zero width. It was relaxed on 3×3×1 k-points, and its energy is on 9×7×2. The DFT code's search for lower electronic states ran on each final structure, on the coarser mesh, and included magnetic ones. PBEsol and RPBE repeated the main sites as single points on r²SCAN's structures, at 360 and 360 eV. The structures were scaled by 0.999 for PBEsol and 1.018 for RPBE, which brings the pure host to that functional's own volume. There is no spin–orbit coupling, and no vibration or temperature. Neighbours are listed out to 3.03 Å, or to 1.22 times the nearest one's distance if that is more.", "known_errors": "These segregation energies haven't been checked against measurements. Wider or longer cells, or denser k-meshes, moved the energies of ten substitutional solutes in nonmagnetic elemental metals by 0.005 eV (5%) on average, and at most by 0.02. Larger cells weren't tried in compounds. A search with three times the starts and no symmetry changed one of 13 cases drawn at random, none of them an interstitial, by over 0.01 eV. That was Ni in TiN, by 0.06, which can leave its site in several directions. A metal's expansion is an estimate, corrected by the finer mesh's stress and a guessed stiffness, and can differ by 0.05 Å from its relaxed structure's.", "segregation_energy_on_the_site_nearest_the_fault's_middle_eV": {"r2SCAN": -0.74, "PBEsol": -0.665, "RPBE": -0.649}, "agreement": "The methods agree on the sign. They span 0.091, or 13% of their mean size.", "sites": [{"height_ang": -0.64, "segregation_energy_eV": {"r2SCAN": -0.74, "PBEsol": -0.665, "RPBE": -0.649}, "r2SCAN": {"without_the_guest": {"neighbours_ang": "2 Ni at 2.422, 1 Ni at 2.462, 1 Ni at 2.471, 1 Ni at 2.496, 1 Al at 2.655, 2 Al at 2.712, 2 Ni at 2.738, 1 Al at 2.740, 2 Al at 3.000", "bader_charge_e": 1.58}, "neighbours_ang": "1 Al at 2.471, 2 Al at 2.527, 1 Ni at 2.589, 2 Ni at 2.599, 1 Ni at 2.648, 1 Ni at 2.681, 1 Al at 2.829, 2 Ni at 2.861, 2 Al at 2.917, 1 Ni at 2.919", "move_off_the_site_ang": 0.21, "bader_charge_e": -1.37, "segregation_on_the_coarser_mesh_eV": -0.746}}, {"height_ang": -1.78, "segregation_energy_eV": {"r2SCAN": -0.296, "PBEsol": -0.267, "RPBE": -0.266}, "r2SCAN": {"without_the_guest": {"neighbours_ang": "1 Ni at 2.448, 3 Ni at 2.457, 2 Ni at 2.483, 1 Ni at 2.513, 1 Al at 2.655, 2 Al at 2.797, 1 Al at 2.883, 1 Ni at 2.982, 2 Al at 3.000", "bader_charge_e": 1.8}, "neighbours_ang": "1 Al at 2.454, 2 Ni at 2.598, 1 Ni at 2.602, 1 Ni at 2.607, 2 Ni at 2.631, 1 Ni at 2.668, 2 Al at 2.787, 2 Al at 2.813, 1 Al at 2.903, 1 Ni at 3.002", "move_off_the_site_ang": 0.17, "bader_charge_e": -1.07, "segregation_on_the_coarser_mesh_eV": -0.295}}, {"height_ang": -2.92, "segregation_energy_eV": {"r2SCAN": -0.235}, "r2SCAN": {"without_the_guest": {"neighbours_ang": "1 Ni at 2.468, 4 Ni at 2.478, 2 Ni at 2.495, 1 Ni at 2.602, 1 Al at 2.740, 2 Al at 2.797, 1 Al at 2.849, 2 Al at 2.888", "bader_charge_e": 1.93}, "neighbours_ang": "1 Al at 2.519, 1 Ni at 2.572, 2 Ni at 2.599, 1 Ni at 2.609, 1 Ni at 2.615, 2 Ni at 2.634, 2 Al at 2.645, 1 Ni at 2.728, 1 Al at 2.783, 2 Al at 2.894", "move_off_the_site_ang": 0.07, "segregation_on_the_coarser_mesh_eV": -0.238}}, {"height_ang": -11.12, "segregation_energy_eV": {"r2SCAN": 0.004}, "r2SCAN": {"without_the_guest": {"neighbours_ang": "8 Ni at 2.481, 6 Al at 2.863", "bader_charge_e": 1.94}, "neighbours_ang": "6 Ni at 2.592, 2 Ni at 2.599, 4 Al at 2.785, 2 Al at 2.799", "move_off_the_site_ang": 0.0, "bader_charge_e": -0.83, "segregation_on_the_coarser_mesh_eV": -0.003}}, {"height_ang": -12.29, "role": "the reference", "stands_at_eV": 0.0, "r2SCAN": {"without_the_guest": {"neighbours_ang": "8 Ni at 2.481, 6 Al at 2.863", "bader_charge_e": 1.94}, "neighbours_ang": "6 Ni at 2.593, 2 Ni at 2.598, 4 Al at 2.785, 2 Al at 2.799", "move_off_the_site_ang": 0.0, "bader_charge_e": -0.83}}], "relaxation_volume_at_the_reference_from_the_cell's_pressure_r2SCAN_ang3": 2.2, "clean_fault_r2SCAN": {"energy_mJ_per_m2": 826, "expansion_along_the_normal_ang": 0.14, "volume_for_each_site_ang3": 11.81}, "perfect_crystal_r2SCAN": {"space_group": "Pm-3m (221)", "unstrained_cell_to_which_the_indices_refer": {"a_ang": 2.864, "b_ang": 2.864, "c_ang": 2.864, "alpha": 90.0, "beta": 90.0, "gamma": 90.0}, "bulk_modulus_at_fixed_shape_and_sites_GPa": 176}, "structures_r2SCAN": {"about": "The atoms are those nearest the guest, in Å from it, with z along the fault's normal.", "cell_ang": [[8.1, 0.0, 0.0], [0.0, 9.921, 0.0], [-2.025, -2.5, 24.695]], "at_a_height_of_-0.64_ang": ["Pd 0.000 0.000 0.000", "Al -0.001 -0.917 2.295", "Al 1.999 0.940 1.227", "Al -1.999 0.940 1.228", "Ni 0.000 2.588 -0.057", "Ni 2.079 -0.776 -1.354", "Ni -2.079 -0.777 -1.354", "Ni -0.002 -2.648 0.002", "Ni 0.000 0.879 -2.532", "Al 0.000 -1.589 -2.340", "Ni 2.109 -1.559 1.141", "Ni -2.110 -1.559 1.140", "Al -1.972 1.717 -1.291", "Al 1.972 1.719 -1.291", "Ni 0.000 1.633 2.419", "Al 2.018 -3.217 -1.291", "Al -2.019 -3.218 -1.291", "Ni 2.012 0.007 3.505", "Ni -2.013 0.007 3.505", "Al 4.050 -0.196 -0.137", "Al 0.000 3.338 -2.457", "Ni 0.000 -3.371 2.418", "Al 2.035 0.038 -3.625", "Al -2.035 0.037 -3.625", "Ni 2.085 3.445 1.151", "Ni -2.085 3.446 1.152"], "at_the_reference": ["Pd 0.000 0.000 0.000", "Ni 0.000 2.591 0.004", "Ni 0.000 -2.591 -0.004", "Ni -2.109 0.874 1.232", "Ni -2.108 -0.874 -1.233", "Ni 2.108 0.874 1.233", "Ni 2.109 -0.874 -1.232", "Ni -0.001 0.863 -2.451", "Ni 0.001 -0.863 2.451", "Al -1.973 -1.602 1.138", "Al 1.973 1.602 -1.138", "Al -1.974 1.603 -1.138", "Al 1.974 -1.603 1.138", "Al 0.000 -1.613 -2.287", "Al 0.000 1.613 2.287", "Al 4.050 0.000 0.000", "Al 0.000 3.317 -2.348", "Al 0.000 -3.317 2.348", "Al -2.033 0.004 3.526", "Al 2.033 -0.004 -3.526", "Al -2.035 -0.004 -3.526", "Al 2.035 0.004 3.526", "Al -2.036 3.329 1.175", "Al -2.036 -3.329 -1.175", "Al 2.036 3.329 1.175", "Al 2.036 -3.329 -1.175"]}, "run_times": ["r²SCAN relaxation of the perfect crystal, in the DFT code (2 atoms): 16 s on 8 vCPUs (AMD EPYC).", "a search of a boundary's structures on the learned potential PET-MAD (42 atoms): 54 s on 16 vCPUs (AMD EPYC).", "r²SCAN relaxation of a fault, with single points of it and of the perfect crystal, in the DFT code (42 atoms): 952 s on 16 vCPUs (AMD EPYC).", "a search of a guest's sites and forms on the learned potential PET-MAD (168 atoms): 86 s on 16 vCPUs (AMD EPYC).", "r²SCAN runs of the wide cell without a guest, in the DFT code, 2 runs (168 atoms): 534 to 805 s each on 16 vCPUs (Intel Xeon 6975P-C).", "r²SCAN relaxation and single point of a guest at one site, in the DFT code, 5 runs (168 atoms): 1,085 to 3,216 s each on 32 vCPUs (AMD EPYC 9755, Intel Xeon).", "PBEsol search for the perfect crystal's volume, in the DFT code (2 atoms): 5 s on 8 vCPUs (AMD EPYC).", "PBEsol single points on r²SCAN's structures, in the DFT code, 3 runs (168 atoms): 725 to 1,319 s each on 16 vCPUs (AMD EPYC, AMD EPYC 9755, Intel Xeon).", "RPBE search for the perfect crystal's volume, in the DFT code (2 atoms): 7 s on 8 vCPUs (AMD EPYC).", "RPBE single points on r²SCAN's structures, in the DFT code (168 atoms): 561 s on 16 vCPUs (Intel Xeon).", "RPBE single points on r²SCAN's structures, in the DFT code, 2 runs (168 atoms): 691 to 793 s each on 32 vCPUs (AMD EPYC 9755)."]}